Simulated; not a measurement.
{"formula": "Zr3Sb5", "space_group": "P-4n2", "property": "orbital make-up of the electronic states", "method": {"name": "r²SCAN, with Löwdin's projections of the states", "program": "our DFT code", "known_error": "In our tests on 61 crystals, our DFT code and VASP agreed within 0.05 eV on a centre and 1 point on a share nine times in ten, but another choice of orbitals often changes a share by 10 to 60% of itself, and typically moves a centre by 0.1 eV, or by 0.3 for an early metal's d and 0.7 for a metal's p."}, "notes": ["Our DFT code projects the states on free atoms' orbitals, made orthogonal by Löwdin's method, and our own script averages over energy, so counts and shares are approximate.", "A shell's centre is the mean energy of the middle 80% of its filled states, over all its element's atoms, and its marks are the means around their 10% and 90% points. Its count includes its share of the bonds, so a formally empty shell has one too.", "Energies are from the Fermi level, and states are counted down to −17 eV. A shell may have gaps between its marks, so its centre is a mean and needn't be a level. Weight in a distant band can pull a mark far out, and the centre too.", "Densities of states are of both spins, and are converged to about 5%, except beside narrow peaks and in dips. Those at the Fermi level are averaged over about 0.1 eV, so beside a steep edge they take in its tail.", "The rest of the states lies in shells that aren't named, such as most elements' outer s, or in no orbital, as between the atoms. Most metals' empty p shells aren't projected on, so their neighbours' counts and shares take in part of that weight.", "These states are calculated without spin–orbit coupling, which would split Sb 5p."], "values": {"filled_shells": {"Zr 4d": {"electrons_per_atom": 3.2, "centre_eV": -2.45, "lower_mark_eV": -7.0, "upper_mark_eV": -0.6}, "Sb 5s": {"electrons_per_atom": 1.6, "centre_eV": -9.79, "lower_mark_eV": -11.6, "upper_mark_eV": -6.1}, "Sb 5p": {"electrons_per_atom": 3.4, "centre_eV": -3.35, "lower_mark_eV": -6.3, "upper_mark_eV": -1.4}}, "states_at_the_fermi_level_per_eV_per_atom": 0.39, "mean_states_per_eV_per_atom_in_ranges_from_the_fermi_level": {"−1.5 to 0 eV": 0.42, "−0.3 to 0 eV": 0.3, "0 to 0.3 eV": 0.45, "0 to 1.5 eV": 0.59}, "shares_at_the_fermi_level_percent": {"Zr 4d": 61, "Sb 5p": 31, "Sb 5s": 3, "the rest": 5}, "states_at_the_fermi_level_per_eV_per_atom_of_its_element": {"Zr 4d": 0.65, "Sb 5s": 0.017, "Sb 5p": 0.19}}, "structure": {"cell": {"a": 6.826, "c": 16.584}, "sites": [["Zr", "2a", 0, 0, 0], ["Zr", "2c", 0, 0.5, 0.25], ["Zr", "4e", 0, 0, 0.3239], ["Zr", "4h", 0, 0.5, 0.5873], ["Sb", "4f", 0.338, 0.162, 0.25], ["Sb", "8i", 0.1542, 0.8126, 0.1533], ["Sb", "8i", 0.1572, 0.2711, 0.4463]], "relaxed_in": "r²SCAN", "starting_structure": "a guess, made by putting other elements into another crystal's structure, and relaxing or resizing it with learned potentials"}, "ground_state": {"method": "r²SCAN", "program": "our DFT code", "energy_above_hull_meV_per_atom": 28, "magnetic_order": "none"}, "notes_on_the_results": {"notes": ["Within 1.5 eV of the Fermi level the density of states, per eV and atom and averaged over about 0.1 eV, is highest (0.69) at the lower end of that range. Within 1.5 eV of the Fermi level it is lowest (0.26) at −0.25 eV."]}, "run_times": {"this_property": ["Our DFT code, r²SCAN single point with density of states (32 atoms, 75 k-points, 400-point k-mesh for the density of states): 8.4 min on 16 vCPUs (Intel Xeon)."]}}